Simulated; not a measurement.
{"property": "local vibrational modes of a defect", "host": "α-quartz SiO₂", "formula": "SiO2", "defect": "P on a site of Si paired with Zr on a site of Si", "symbol": "P_Si–Zr_Si", "charge": "+1", "space_group_of_the_host": "P3_221", "series": ["Local modes of P on a site of Si paired with another defect, in α-quartz SiO₂", "Local modes of P_Si–Zr_Si in α-quartz SiO₂, by charge", "Local modes of P_Si–Zr_Si(+1) across hosts"], "method": "Every value is calculated by DFT, and not measured, in the plane-wave PAW program VASP 6.6.1, and is in the meta-GGA r²SCAN unless it's under another method's name. The cell has 72 sites, on the lattice of r²SCAN in our DFT code, with one mean-value k-point, a cutoff of 500 eV and the PAW files O_GW_new, P_GW, Si and Zr_sv_GW. Its charge has a uniform background, and its forces no correction for that. Each run began with a rough one in PBEsol, from neutral atoms, whose mismatch in charge can set off a BRMIX warning there. The form and spin that it starts from were the lowest at this charge in HSE06, in a search of many sites, shapes and spins in our DFT code, on an earlier build, in which this charge is stable for some Fermi levels. That leaves out states whose carrier spreads into the host's bands. Such a search misses a lower form in about 4% of cases. r²SCAN relaxed that start, and moved the light atom (P#1) by ±0.02 Å along three axes. The other force constants began as the perfect supercell's in r²SCAN, with guessed springs for new bonds. Those that a local mode needs were then calculated, by further moves along it, until at least 95% of it lay along calculated moves. That analysis is by our own code. To compare methods, the screened hybrid HSE06 and the GGAs PBEsol and RPBE were each set to relax the defect in that cell, and to move one light atom there along its stiffest axis. All keep that one lattice. Each method's own would change its values. There is no dispersion term, spin–orbit coupling, temperature or zero-point expansion of the lattice.", "lab_check": "For modes of heavier atoms, r²SCAN passed a check against 45 measured lines in semiconductors, with none in an oxide. It found no mode for one. Its harmonic values of the rest were 2.0% off on average and 9% at worst, and its changes between defects in one host were 8% off, with the right sign in 269 of the 270 that were over 3%. HSE06 was about 2% off, and PBEsol and RPBE 3 to 4% too low. Over both H and heavier atoms, 45 isotope shifts were 4.6% off. Most of the measured lines were read in abstracts, reviews and tables, and no mode in a gap of the host's bands was among them.", "known_error": "In 95 defects in oxides, nitrides and other crystals with wide gaps, a cell of about twice this size changed local modes by 0.5% on average and 2.6% at most, but for one that relaxed otherwise. A 2×2×2 k-mesh changed those of about 120 defects by 0.2% on average and 3% at most. Harder PAW files at 950 eV changed 115 defects' modes by 0.5% on average and 7% at most. Moving every atom changed three defects' by at most 0.2%. A mode near a band's edge can count as local in one cell and not in another, and one can be missed if it's weakly localised, above all in a gap, or if it lies mostly on a displaced neighbour. Under 1,000 cm⁻¹ HSE06's values, which come from its forces, are now and then rough. ", "definitions": "A local mode here lies outside the perfect crystal's phonon bands (over 1% above their top, or in a gap and 2.5% clear of them), and has at least 30% of its kinetic energy on the light atoms and their neighbours. The defect's other atoms may have modes of their own, which are given apart, and only where they were calculated and lie over 2% above the bands. The point group is that of the atoms within about 3 Å of the defect, to 0.05 Å. Modes that it makes degenerate are given as one, at their mean, since the cell's shape and its k-points can split them, and can lower the point group too. Wavenumbers are harmonic unless they're called anharmonic, and are for each element's commonest isotope. Whether a mode shows in infrared absorption or Raman scattering isn't calculated. A light atom's force constants and own wavenumbers are with every other atom held, along its three principal axes, and aren't lines of a spectrum. Its quartiles are those of the wavenumbers among which its kinetic energy along that axis is shared once all atoms move. Inside the host's bands these are rough, since they rest mostly on the perfect crystal's force constants, and are no sharp lines. A small v is a vacancy.", "structure_in_r²SCAN": {"shape": "One P lies on a 4-fold site of Si, with 4 O at 1.51 to 1.54 Å. One Zr lies on a 4-fold site of Si, with 4 O at 1.91 to 2.02 Å. Those two atoms are 3.33 Å apart.", "point_group": "C1", "atoms_Å": {"P#1": "0.000 0.000 0.000", "O#2": "-0.918 1.071 0.538", "O#3": "-0.874 -1.122 -0.561", "O#4": "0.891 -0.526 1.143", "O#5": "0.913 0.588 -1.096", "Zr#6": "-0.990 2.495 1.976"}, "largest_force_left_eV/Å": 0.004}, "electrons_in_r²SCAN": {"net_spin_μB": 0, "least_gap_within_one_spin_at_the_k_point_eV": 6.35, "energies_of_other_net_spins_above_it_unrelaxed_eV": {"2 μB": 6.64}}, "top_of_the_host's_phonon_bands_in_r²SCAN": "1226 cm⁻¹, from the force constants of a perfect cell of 144 sites. Those lack the long-range field of the longest longitudinal optical waves, which may lie higher, or in a gap. Without that field a gap among the optical bands can also close, and a mode in it then isn't listed.", "local_modes": "In r²SCAN none was found about P#1, whose motion is shared among the host's own modes, or only weakly localised.", "light_atoms_in_r²SCAN": [{"atom": "P#1", "neighbours_Å": {"O#2": 1.51, "O#3": 1.528, "O#4": 1.542, "O#5": 1.543}, "principal_axes": [{"axis": "-0.20 0.91 0.36", "force_constant_eV/Å²": 71.8, "own_wavenumber_cm⁻¹": 794, "quartiles_cm⁻¹": [390, 680, 1150]}, {"axis": "0.96 0.25 -0.13", "force_constant_eV/Å²": 64.2, "own_wavenumber_cm⁻¹": 751, "quartiles_cm⁻¹": [240, 740, 1070]}, {"axis": "0.21 -0.32 0.93", "force_constant_eV/Å²": 62.4, "own_wavenumber_cm⁻¹": 740, "quartiles_cm⁻¹": [370, 720, 830]}]}], "own_wavenumber_of_P#1_along_its_stiffest_axis": {"by_method_cm⁻¹": {"r²SCAN": 794, "HSE06": 805, "PBEsol": 773, "RPBE": 765}, "methods'_range_as_%_of_their_mean": 5.1}, "bonds_by_method_Å": {"mean from P#1 to O#2, O#3, O#4 and O#5": {"r²SCAN": 1.531, "HSE06": 1.527, "PBEsol": 1.541, "RPBE": 1.55}}, "host_crystal": {"primitive_cell_Å": ["4.9192 0.0000 0.0000", "-2.4596 4.2602 0.0000", "0.0000 0.0000 5.4160"], "supercell_matrices": {"72 sites": [[-1, -2, -1], [1, 2, -1], [2, 0, -1]]}}, "run_times": ["r²SCAN relaxation, force constants and local modes, in VASP, in the small cell (72 atoms): 2,659 s on 16 vCPUs (AMD EPYC).", "HSE06 relaxation and displacements, in VASP, in the small cell (72 atoms): 4,508 s on 16 vCPUs (AMD EPYC).", "PBEsol relaxation and displacements, in VASP, in the small cell (72 atoms): 339 s on 16 vCPUs (AMD EPYC).", "RPBE relaxation and displacements, in VASP, in the small cell (72 atoms): 471 s on 16 vCPUs (AMD EPYC).", "r²SCAN single point at another spin, in VASP, in the small cell (72 atoms): 224 s on 16 vCPUs (Intel Xeon)."]}